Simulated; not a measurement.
{"material": "P4/nmm LaOBr(001) on Pnnm RuP₂(101)", "family": "junctions of semiconductors and insulators", "design": {"substrate": "RuP2", "film": "LaOBr", "fit": 1}, "method": "One abrupt interface between two stoichiometric slabs in vacuum, at 0 K, with the film strained to the substrate. Indices are on the axes of each space group's standard setting. Each crystal was relaxed beforehand in r²SCAN+rVV10 in VASP. The learned potential PET-MAD ranked its faces and endings, and with D3 chose the arrangement, and but for magnetic metals and some other magnets set the film's thinning and inner displacements and each slab's far face, which DFT holds as they are. r²SCAN+rVV10 in our DFT code (PAW, 480 eV, dipole correction) relaxed up to 6 Å on each side of the interface, and the same atoms of each slab alone, for up to three pairs of endings. The values are those of the pair with the highest work of separation less the cost of its two cuts, which is the potential's less what the bare slabs gain in DFT. Band edges are those of the unstrained bulk crystals in HSE06, plus any spin–orbit shift from r²SCAN in VASP, lined up by the atoms' potentials in each slab's middle, and followed to the interface along any field there.", "check_against_measurements": {"summary": "The valence offsets were compared with published measurements on 103 pairs, whatever face was measured, and the conduction offsets on 40, many of them derived from measured gaps. They were 0.91 and 0.93 eV off (root mean square). Half of the valence offsets were within 0.38 eV, but 19 missed by over 1 eV, and the worst by 3.9 eV. Sorted afterwards, those with a face that is said to be made neutral by a partly filled plane, or with a warning of a field, did no better than predicting no change, and those with a gap of over 6 eV were about 1.2 eV off. The work and the dipole are unchecked. About a fifth of the library was added after this comparison: most of its magnets, ordered alloys and semimetals, every crystal of over 24 atoms, and those with Pr, Nd or a noble gas.", "properties": {"valence offset": {"bar": "missed, with a mean error in a change of 0.92 eV, against a bar of 0.35 and 1.76 for predicting no change", "least_change_taken_as_resolved": "0.95 eV"}, "conduction offset": {"bar": "missed, with a mean error in a change of 0.70 eV, against a bar of 0.35 and 1.42 for predicting no change", "least_change_taken_as_resolved": "0.95 eV"}}}, "warnings": ["Nothing tests how far the two crystals would react in time, or whether this interface could be grown. Other faces, endings or oxygen contents can give very different values."], "caution": "Some of these results are doubtful; see the notes after them.", "substrate": {"formula": "RuP2", "space_group": "Pnnm", "lattice_lengths_A": [5.105, 5.891, 2.889], "face": "(101)", "cells_in_the_ending": 1, "outer_planes_before_relaxing": "P₂, Ru₂ at 0.4 Å, P₂ at 0.8 Å, P₂ at 2.5 Å", "on_the_relaxed_bare_face": "each element's outermost atom lies at a depth of 0.0 Å for P and 0.4 Å for Ru", "hse06_gap_eV": 1.05, "r2scan_rvv10_gap_without_spin_orbit_coupling_eV": 0.61, "spin_orbit_coupling_included": true, "bare_ionisation_energy_eV": 5.53, "bare_electron_affinity_eV": 4.48}, "film": {"formula": "LaOBr", "space_group": "P4/nmm", "lattice_lengths_A": [4.143, 4.143, 7.401], "face": "(001)", "cells_in_the_ending": 1, "outer_planes_before_relaxing": "Br, La at 1.5 Å, O₂ at 2.7 Å", "on_the_relaxed_bare_face": "each element's outermost atom lies at a depth of 0.0 Å for Br, 1.6 Å for La and 2.8 Å for O", "note": "The lattice lengths are the unstrained crystal's, and the bare levels the strained film's.", "hse06_gap_eV": 5.02, "r2scan_rvv10_gap_without_spin_orbit_coupling_eV": 4.18, "spin_orbit_coupling_included": true, "bare_ionisation_energy_eV": 7.68, "bare_electron_affinity_eV": 2.66}, "fit": "2 cells of LaOBr(001) on 1 of RuP₂(101), with [1-10] along [10-1], in 34.6 Å² and 90 atoms; the film is strained by +0.5% and +0.1% in the plane and −0.2% along its normal", "values": {"valence_offset_eV": -2.37, "conduction_offset_eV": 1.6, "work_of_separation_J_per_m2": 0.5, "shortest_distance_across_A": 2.69, "interface_dipole_eV": -0.22, "alignment": "straddling (type I), with the lower conduction edge in RuP₂ and the higher valence edge in RuP₂"}, "standard_errors": {}, "definitions": {"valence_offset_eV": "The film's valence edge less the substrate's.", "conduction_offset_eV": "The film's conduction edge less the substrate's.", "work_of_separation_J_per_m2": "The energy to part the interface into two relaxed slabs, with the film still strained.", "shortest_distance_across_A": "The shortest distance between an atom of the substrate and one of the film.", "interface_dipole_eV": "How far joining raises the film's levels against the substrate's, from where a common vacuum level puts them."}, "search": ["the learned potential PET-MAD, with D3's dispersion, relaxed 32 placings, and has a work of separation of 0.66 J/m² for this one", "RuP₂ ends, before relaxing and in one cell of its face, in P₂, Ru₂ at 0.4 Å, P₂ at 0.8 Å, P₂ at 2.5 Å", "LaOBr ends, before relaxing and in one cell of its face, in Br, La at 1.5 Å, O₂ at 2.7 Å"], "other_endings": [], "bonding": "shortest distance across 2.69 Å (Br–Ru, the film's atom first); contacts within 1.17 times their covalent radii and 0.7 Å of both atoms' shortest: Br–Ru 5.8 per nm² at 2.69–2.80 Å, La–P 2.9 per nm² at 3.48 Å", "structure": {"cell_A": [[5.865, 0.0, 0.0], [0.0, 5.891, 0.0], [0.0, 0.0, 57.6]], "symbols": "P P Ru Ru P P P P Ru Ru P P P P Ru Ru P P P P Ru Ru P P P P Ru Ru P P P P Ru Ru P P P P Ru Ru P P P P Ru Ru P P P P Ru Ru P P Br La O O La Br Br La O O La Br Br La O O La Br Br La O O La Br Br La O O La Br Br La O O La Br", "substrate_atoms": 54, "positions_from_the_learned_potential_A": [[4.82, 3.72, 7.26], [1.89, 5.12, 7.26], [5.6, 5.83, 7.67], [2.66, 3.01, 7.67], [0.47, 2.19, 7.78], [3.4, 0.76, 7.78], [3.39, 3.68, 9.67], [0.46, 5.16, 9.67], [4.11, 0.01, 10.09], [1.17, 2.94, 10.09], [4.84, 2.2, 10.47], [1.91, 0.75, 10.47], [1.95, 3.69, 12.17], [4.88, 5.15, 12.17], [2.67, 0.0, 12.57], [5.6, 2.95, 12.57], [3.39, 2.2, 12.98], [0.46, 0.74, 12.98], [0.53, 3.69, 14.68], [3.46, 5.15, 14.68], [1.25, 0.0, 15.09], [4.18, 2.95, 15.09], [1.97, 2.2, 15.5], [4.9, 0.74, 15.5], [4.97, 3.69, 17.19], [2.04, 5.15, 17.19], [5.69, 0.0, 17.6], [2.76, 2.95, 17.6], [0.55, 2.2, 18.01], [3.48, 0.74, 18.01], [3.55, 3.69, 19.71], [0.62, 5.15, 19.71], [4.27, 0.0, 20.12], [1.34, 2.95, 20.12], [4.99, 2.2, 20.52], [2.06, 0.74, 20.52], [2.13, 3.69, 22.22], [5.06, 5.15, 22.22], [2.85, 0.0, 22.63], [5.78, 2.95, 22.63], [3.57, 2.2, 23.04], [0.63, 0.74, 23.04], [0.69, 3.69, 24.73], [3.62, 5.14, 24.73], [1.42, 5.89, 25.12], [4.35, 2.95, 25.12], [2.13, 2.21, 25.58], [5.07, 0.73, 25.58], [5.15, 3.71, 27.26], [2.22, 5.13, 27.26], [0.03, 0.04, 27.54], [2.96, 2.91, 27.55], [0.72, 2.27, 28.03], [3.65, 0.68, 28.05], [3.4, 5.89, 50.34], [0.47, 5.89, 48.75], [4.87, 1.47, 47.56], [4.87, 4.41, 47.57], [3.4, 5.89, 46.37], [0.46, 5.89, 44.88], [3.4, 5.89, 42.86], [0.46, 5.89, 41.37], [4.86, 1.47, 40.18], [4.86, 4.42, 40.18], [3.39, 5.89, 38.99], [0.46, 5.89, 37.5], [3.4, 5.89, 35.48], [0.46, 5.88, 34.0], [4.86, 1.47, 32.79], [4.86, 4.42, 32.82], [3.4, 0.03, 31.6], [0.47, 5.7, 30.17], [0.46, 2.94, 50.34], [3.4, 2.95, 48.75], [1.93, 4.42, 47.56], [1.93, 1.47, 47.57], [0.46, 2.94, 46.37], [3.39, 2.94, 44.88], [0.46, 2.94, 42.86], [3.4, 2.94, 41.37], [1.93, 4.41, 40.18], [1.93, 1.47, 40.18], [0.46, 2.94, 38.99], [3.39, 2.94, 37.5], [0.46, 2.94, 35.48], [3.39, 2.96, 34.0], [1.93, 4.42, 32.81], [1.93, 1.47, 32.79], [0.47, 2.93, 31.61], [3.4, 3.13, 30.17]], "relaxed_positions_A": [[4.82, 3.72, 7.26], [1.89, 5.12, 7.26], [5.6, 5.83, 7.67], [2.66, 3.01, 7.67], [0.47, 2.19, 7.78], [3.4, 0.76, 7.78], [3.39, 3.68, 9.67], [0.46, 5.16, 9.67], [4.11, 0.01, 10.09], [1.17, 2.94, 10.09], [4.84, 2.2, 10.47], [1.91, 0.75, 10.47], [1.95, 3.69, 12.17], [4.88, 5.15, 12.17], [2.67, 0.0, 12.57], [5.6, 2.95, 12.57], [3.39, 2.2, 12.98], [0.46, 0.74, 12.98], [0.53, 3.69, 14.68], [3.46, 5.15, 14.68], [1.25, 0.0, 15.09], [4.18, 2.95, 15.09], [1.97, 2.2, 15.5], [4.9, 0.74, 15.5], [4.97, 3.69, 17.19], [2.04, 5.15, 17.19], [5.69, 0.0, 17.6], [2.76, 2.95, 17.6], [0.55, 2.2, 18.01], [3.48, 0.74, 18.01], [3.55, 3.69, 19.71], [0.62, 5.15, 19.71], [4.27, 0.0, 20.12], [1.34, 2.95, 20.12], [4.99, 2.2, 20.52], [2.06, 0.74, 20.52], [2.13, 3.69, 22.22], [5.06, 5.15, 22.22], [2.85, 0.0, 22.63], [5.78, 2.95, 22.63], [3.57, 2.2, 23.04], [0.63, 0.74, 23.04], [0.71, 3.7, 24.71], [3.62, 5.14, 24.75], [1.42, 5.88, 25.12], [4.36, 2.95, 25.16], [2.15, 2.19, 25.55], [5.05, 0.73, 25.56], [5.06, 3.76, 27.28], [2.18, 5.17, 27.32], [-0.04, 0.08, 27.58], [2.87, 2.93, 27.62], [0.7, 2.21, 27.76], [3.58, 0.67, 28.25], [3.45, 6.07, 50.47], [0.52, 6.07, 48.88], [4.92, 1.65, 47.69], [4.92, 4.6, 47.69], [3.45, 6.07, 46.5], [0.52, 6.07, 45.01], [3.45, 6.07, 42.99], [0.52, 6.07, 41.5], [4.92, 1.65, 40.31], [4.92, 4.6, 40.31], [3.45, 6.07, 39.12], [0.52, 6.07, 37.63], [3.45, 6.07, 35.61], [0.52, 6.07, 34.11], [4.91, 1.67, 32.91], [4.91, 4.6, 32.93], [3.45, 0.2, 31.69], [0.54, 5.94, 30.31], [0.52, 3.12, 50.47], [3.46, 3.13, 48.88], [1.99, 4.6, 47.69], [1.99, 1.65, 47.69], [0.52, 3.13, 46.5], [3.45, 3.12, 45.01], [0.52, 3.12, 42.99], [3.45, 3.13, 41.5], [1.98, 4.6, 40.31], [1.99, 1.65, 40.31], [0.52, 3.12, 39.12], [3.45, 3.12, 37.63], [0.52, 3.12, 35.61], [3.45, 3.14, 34.13], [1.98, 4.6, 32.95], [1.98, 1.66, 32.92], [0.53, 3.13, 31.77], [3.41, 3.27, 30.23]], "largest_force_eV_per_A": 0.031}, "notes_on_the_results": {"warnings": ["The slab of RuP₂ carries a field, by which its levels are put 0.17 eV lower at the interface than in its middle. The values are less sure for that.", "Alone, the slab of RuP₂ has states deep in its gap, as a face that isn't fully reconstructed does. Its bare levels, the dipole and the work may therefore be far from a real surface's, and so may the line-up where the crystals hardly bond.", "The joined cell has next to no gap in r²SCAN, so the offsets depend on how the states there are filled."]}, "run_times": ["structure search with the learned potential PET-MAD and D3 (90 atoms): 150 s on 16 vCPUs (AMD EPYC).", "r²SCAN+rVV10 potentials and edges of a bulk crystal in our DFT code, 2 runs (6 atoms): 6 to 14 s each on 16 vCPUs (AMD EPYC, Intel Xeon).", "HSE06 band edges of a bulk crystal in our DFT code, 2 runs (6 atoms): 5 to 6 s each on 16 vCPUs (AMD EPYC).", "r²SCAN+rVV10 relaxation of a slab in our DFT code, 3 runs (36 to 90 atoms): 56 to 1,159 s each on 16 vCPUs (Intel Xeon).", "r²SCAN+rVV10 single point of a slab in our DFT code, 3 runs (36 to 90 atoms): 18 to 197 s each on 16 vCPUs (Intel Xeon)."]}